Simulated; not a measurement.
{"property": "how strain changes a point defect's energies", "host": "silicon", "formula": "Si", "defect": "In on a site of Si paired with a vacancy of Si", "symbol": "In_Si–v_Si", "method": "Plane-wave PAW DFT, in a supercell of 256 sites with one k-point away from Γ, Gaussian smearing of 0.01 eV and no symmetry, at 0 K and without vibrations, dispersion or spin–orbit coupling. Each charge starts from its own lowest site, structure and spin, which a search of many sites, rebonded shapes and random moves had found in r²SCAN and HSE06, without strain and with an older build. Other low shapes or spins were tried again here, and any that came lower was taken. HSE06 relaxed the atoms to 0.005 eV/Å without strain, and to 0.01 at each strain of the series. DD-r²SCAN and r²SCAN each moved the atoms again, without strain. Each method has its own lattice and elastic constants, and its cutoff's middle is 390 eV in HSE06, 450 eV in DD-r²SCAN and 450 eV in r²SCAN. DD-r²SCAN is a dielectric-dependent global hybrid on r²SCAN, whose 8.5% of exact exchange is the inverse of r²SCAN's optical permittivity. G₀W₀ gives only the slope of the host's gap, on r²SCAN's orbitals and lattice and among 6×6×6 k-points, and warned that its gap or screening isn't converged. Each relaxed cell was searched for lower electronic states, with an open shell's net spin held. A strained one starts from the unstrained structure and magnetic order, so another form may come lower under strain. Dipoles come from the stress less the perfect supercell's, averaged over the defect's own symmetry. Charged formation energies have Kumagai and Oba's correction, with r²SCAN's static permittivity and its slope in the strain. Their dipoles take the band edge's own slope, in place of the program's estimated offset.", "known_error": "Against measurements, and as a share of their mean size, HSE06 missed the volumes of 12 dopants in Si, Ge, GaAs and diamond by 20% on average, the pressure shifts of 16 levels in Si, Ge, GaAs and InP by 19%, and the traceless dipoles of 6 defects in Si and diamond by 26%, with every clear sign right. Most of those levels' shifts are largely the band's own. No other host was checked, and so no oxide or nitride.", "definitions": "Strain and stress are positive in tension. The conventional cell's a lies along x and its b in the plane of x and y, and tensors are listed as xx, yy, zz, yz, xz and xy. The elastic dipole is minus the formation energy's slope in the strain, with the atoms' chemical potentials fixed. The relaxation volume is that energy's slope in the pressure, where 1 Å³ is 6.24 meV/GPa. It's the crystal's change of volume at a fixed number of sites. An atom's listed neighbours are only its nearest, and may leave out bonds that are over about a tenth longer. So these volumes and the series leave out the new site that a vacancy's atom may take elsewhere, which its formation volume and enthalpy would include. A charged defect's values depend on where its electrons go, and have the Fermi level tied to the valence band's top unless they name the conduction band. Where a strain splits either edge, dipoles and slopes take its mean, while the series takes the highest valence state and the lowest conduction one. Under biaxial strain the crystal is a film on the named plane with a free face, and under uniaxial stress a bar along the named direction with free sides, both by linear elasticity. Planes or directions that are alike in HSE06 are listed apart where another method tells them apart. They may be alike only by chance. Otherwise that method's state has less symmetry, or a slight distortion was averaged away in HSE06, and then which of them is singled out is arbitrary. Slopes are for the printed orientation under each equivalent plane or direction. The series takes at each sign the one that lowers the energy most, as if the defect could turn. Each charge is oriented and turned by itself, so the difference of two charges' printed slopes needn't be a level's.", "notes": ["At the charge -1: Another spin lay close in the search, so the spin is uncertain.", "By the search it can also take the charge -2, at which it wasn't strained."], "host_crystal": {"space_group": "Fd-3m", "a_b_c_Å": {"HSE06": [5.439, 5.439, 5.439], "DD-r²SCAN": [5.438, 5.438, 5.438], "r²SCAN": [5.444, 5.444, 5.444]}, "volume_per_atom_Å3": {"HSE06": 20.11, "DD-r²SCAN": 20.1, "r²SCAN": 20.17}, "bulk_modulus_GPa": {"HSE06": 98, "DD-r²SCAN": 99, "r²SCAN": 97}, "elastic_constants_in_HSE06_GPa": {"C11": 169, "C12": 63, "C44": 81}, "band_gap_eV": {"HSE06": 1.14, "DD-r²SCAN": 1.13, "r²SCAN": 0.77}, "gap_under_pressure_meV_per_GPa": {"HSE06": -17.8, "DD-r²SCAN": -17.0, "r²SCAN": -17.7, "G₀W₀": -15.4}, "dipole_to_add_per_unit_charge_for_the_conduction_band_in_HSE06_eV": [-1.7, -1.7, -1.7, 0.0, 0.0, 0.0]}, "states": [{"charge": 1, "net_spin_μB": 0, "structure_in_HSE06": {"point_group_within_0.04_Å": "-3m", "in_words": "One In lies between the sites, with 6 Si at 2.87 to 2.88 Å. A site of Si, which in the perfect crystal has 4 neighbours at a mean 2.35 Å, is empty, with 3 Si at 2.30 Å from its middle. A second has the same distances.", "nearest_atoms_Å": ["In 0.00 0.00 0.00", "Si 1.96 1.96 -0.74", "Si -0.74 1.96 1.96", "Si 1.96 -0.74 1.96", "Si 0.74 -1.97 -1.97", "Si -1.96 0.74 -1.97", "Si -1.96 -1.97 0.74"]}, "Bader_charges_and_volumes_in_HSE06": "In +0.27 e and 24.5 Å³", "elastic_dipole_eV": {"HSE06": [-7.1, -7.1, -7.1, -4.0, -4.0, -4.0], "DD-r²SCAN": [-7.0, -7.0, -7.0, -4.0, -4.0, -4.0], "r²SCAN": [-6.7, -6.7, -6.7, -3.8, -3.8, -3.8]}, "relaxation_volume_Å3": {"HSE06": -11.6, "DD-r²SCAN": -11.3, "r²SCAN": -11.0}, "relaxation_volume_with_the_Fermi_level_at_the_conduction_band_Å3": {"HSE06": -14.4, "DD-r²SCAN": -14.0, "r²SCAN": -13.9}, "slopes_of_the_formation_energy": {"meV_per_%_of_biaxial_strain": {"(0 0 1), (0 1 0), (1 0 0)": {"HSE06": 89, "DD-r²SCAN": 88, "r²SCAN": 85}}, "meV_per_%_of_strain_under_uniaxial_stress": {"[1 1 0], [0 1 1], [1 0 1]": {"HSE06": 84, "DD-r²SCAN": 84, "r²SCAN": 80}, "[1 -1 0], [1 0 -1], [0 1 -1]": {"HSE06": -1, "DD-r²SCAN": -1, "r²SCAN": -1}}}}, {"charge": 0, "net_spin_μB": 1, "structure_in_HSE06": {"point_group_within_0.04_Å": "2/m", "in_words": "One In lies between the sites, with 6 Si at 2.84 to 2.86 Å. A site of Si, which in the perfect crystal has 4 neighbours at a mean 2.35 Å, is empty, with 3 Si at 2.28 to 2.29 Å from its middle. A second has the same distances. The largest moments, in μB, are 0.17 on Si and 0.17 on Si.", "nearest_atoms_Å": ["In 0.00 0.00 0.00", "Si -1.94 -1.95 0.73", "Si 1.95 1.95 -0.73", "Si -1.93 0.73 -1.97", "Si 1.93 -0.73 1.97", "Si -0.73 1.94 1.97", "Si 0.73 -1.93 -1.97"]}, "Bader_charges_and_volumes_in_HSE06": "In +0.37 e and 23.4 Å³", "elastic_dipole_eV": {"HSE06": [-7.9, -7.9, -6.4, -6.1, -6.1, -2.3], "DD-r²SCAN": [-7.7, -7.7, -6.2, -6.2, -6.2, -2.3], "r²SCAN": [-8.0, -6.4, -6.4, -7.1, -3.6, -3.6]}, "relaxation_volume_Å3": {"HSE06": -12.0, "DD-r²SCAN": -11.7, "r²SCAN": -11.5}, "slopes_of_the_formation_energy": {"meV_per_%_of_biaxial_strain": {"(0 0 1)": {"HSE06": 110, "DD-r²SCAN": 109, "r²SCAN": 97}, "(0 1 0)": {"HSE06": 84, "DD-r²SCAN": 83, "r²SCAN": 97}, "(1 0 0)": {"HSE06": 84, "DD-r²SCAN": 83, "r²SCAN": 70}}, "meV_per_%_of_strain_under_uniaxial_stress": {"[1 1 0]": {"HSE06": 75, "DD-r²SCAN": 75, "r²SCAN": 84}, "[1 -1 0]": {"HSE06": 27, "DD-r²SCAN": 26, "r²SCAN": 7}, "[1 0 -1]": {"HSE06": -26, "DD-r²SCAN": -27, "r²SCAN": 7}, "[0 1 1]": {"HSE06": 104, "DD-r²SCAN": 104, "r²SCAN": 108}, "[1 0 1]": {"HSE06": 104, "DD-r²SCAN": 104, "r²SCAN": 84}, "[0 1 -1]": {"HSE06": -26, "DD-r²SCAN": -27, "r²SCAN": -42}}}}, {"charge": -1, "net_spin_μB": 2, "structure_in_HSE06": {"point_group_within_0.04_Å": "-3m", "in_words": "One In lies between the sites, with 6 Si at 2.83 Å. A site of Si, which in the perfect crystal has 4 neighbours at a mean 2.35 Å, is empty, with 3 Si at 2.27 Å from its middle. A second has the same distances. The largest moments, in μB, are 0.17 on Si, 0.17 on Si, 0.17 on Si and 0.17 on Si.", "nearest_atoms_Å": ["In 0.00 0.00 0.00", "Si 0.73 1.94 1.94", "Si -0.73 -1.94 -1.94", "Si 1.94 0.73 -1.94", "Si -1.94 1.94 -0.73", "Si 1.94 -1.94 0.73", "Si -1.94 -0.73 1.94"]}, "Bader_charges_and_volumes_in_HSE06": "In +0.47 e and 22.4 Å³", "elastic_dipole_eV": {"HSE06": [-7.3, -7.3, -7.3, -5.8, 5.8, 5.8], "DD-r²SCAN": [-7.1, -7.1, -7.1, -5.9, 5.9, 5.9], "r²SCAN": [-6.9, -6.9, -6.9, -5.7, 5.7, 5.7]}, "relaxation_volume_Å3": {"HSE06": -11.9, "DD-r²SCAN": -11.5, "r²SCAN": -11.5}, "relaxation_volume_with_the_Fermi_level_at_the_conduction_band_Å3": {"HSE06": -9.0, "DD-r²SCAN": -8.8, "r²SCAN": -8.7}, "slopes_of_the_formation_energy": {"meV_per_%_of_biaxial_strain": {"(0 0 1), (0 1 0), (1 0 0)": {"HSE06": 91, "DD-r²SCAN": 90, "r²SCAN": 88}}, "meV_per_%_of_strain_under_uniaxial_stress": {"[1 1 0], [1 0 1], [0 1 -1]": {"HSE06": -19, "DD-r²SCAN": -20, "r²SCAN": -20}, "[1 -1 0], [1 0 -1], [0 1 1]": {"HSE06": 104, "DD-r²SCAN": 105, "r²SCAN": 102}}}}], "levels": [{"transition": "(+1/0)", "above_the_valence_band_eV": {"HSE06": 0.39, "DD-r²SCAN": 0.37, "r²SCAN": 0.23}, "growth_of_its_distance_from_the_valence_band_meV_per_GPa": {"HSE06": -3, "DD-r²SCAN": -3, "r²SCAN": -3}, "growth_of_its_distance_from_the_conduction_band_meV_per_GPa": {"HSE06": -15, "DD-r²SCAN": -14, "r²SCAN": -15}}, {"transition": "(0/-1)", "above_the_valence_band_eV": {"HSE06": 0.59, "DD-r²SCAN": 0.57, "r²SCAN": 0.44}, "growth_of_its_distance_from_the_valence_band_meV_per_GPa": {"HSE06": 1, "DD-r²SCAN": 1, "r²SCAN": 0}, "growth_of_its_distance_from_the_conduction_band_meV_per_GPa": {"HSE06": -19, "DD-r²SCAN": -18, "r²SCAN": -18}}], "agreement_of_the_methods": "Each of the defect's volumes and slopes has 3 methods. Of the 21 that aren't close to zero, they differ on the sign of 1 (the uniaxial slope for the charge 0 on [1 0 -1]), and their range is a median 5% of the largest size.", "series_in_HSE06": {"hydrostatic_pressure": {"volume_change_%": [-1.5, 0.0, 1.5], "pressure_GPa": [1.52, 0.0, -1.42], "band_gap_eV": [1.109, 1.136, 1.162], "charge_+1": {"change_in_formation_energy_meV": [-114, 0, 98], "the_same_at_the_conduction_band_meV": [-141, 0, 124], "mean_distance_from_In_to_its_6_nearest_Si_Å": [2.847, 2.874, 2.902], "mean_distance_from_an_empty_site_of_Si_to_its_neighbours_less_any_that_has_left_its_site_Å": [2.279, 2.304, 2.33]}, "charge_0": {"change_in_formation_energy_meV": [-118, 0, 102], "mean_distance_from_In_to_its_6_nearest_Si_Å": [2.826, 2.852, 2.878], "mean_distance_from_an_empty_site_of_Si_to_its_neighbours_less_any_that_has_left_its_site_Å": [2.26, 2.284, 2.308]}, "charge_-1": {"change_in_formation_energy_meV": [-117, 0, 101], "mean_distance_from_In_to_its_6_nearest_Si_Å": [2.809, 2.833, 2.858], "mean_distance_from_an_empty_site_of_Si_to_its_neighbours_less_any_that_has_left_its_site_Å": [2.245, 2.268, 2.291]}, "(+1/0)_above_the_valence_band_eV": [0.386, 0.391, 0.396], "(0/-1)_above_the_valence_band_eV": [0.594, 0.593, 0.592]}, "biaxial_strain_on_(0 0 1)_unless_another_is_named": {"strain_%": [-2.0, -1.0, 0.0, 1.0, 2.0], "stress_GPa": [-3.92, -1.9, 0.0, 1.8, 3.49], "volume_change_per_unit_strain": 1.26, "band_gap_eV": [0.89, 1.015, 1.136, 0.965, 0.799], "rise_of_the_valence_top_beyond_its_mean_slope_meV": [97, 46, 0, 86, 169], "what_spin–orbit_coupling_would_add_to_that_rise_meV": [0, 0, 0, -14, -16], "charge_+1": {"change_in_formation_energy_meV": [-150, -60, 0, 158, 281], "the_same_at_the_conduction_band_meV": [-396, -181, 0, -13, -56], "mean_distance_from_In_to_its_6_nearest_Si_Å": [2.829, 2.851, 2.874, 2.897, 2.921], "mean_distance_from_an_empty_site_of_Si_to_its_neighbours_less_any_that_has_left_its_site_Å": [2.261, 2.282, 2.304, 2.326, 2.349]}, "charge_0": {"plane": ["(0 0 1)", "(0 0 1)", null, "(0 1 0)", "(0 1 0)"], "change_in_formation_energy_meV": [-304, -130, 0, 61, 98], "mean_distance_from_In_to_its_6_nearest_Si_Å": [2.809, 2.83, 2.852, 2.874, 2.896], "mean_distance_from_an_empty_site_of_Si_to_its_neighbours_less_any_that_has_left_its_site_Å": [2.24, 2.262, 2.284, 2.304, 2.325]}, "charge_-1": {"change_in_formation_energy_meV": [-343, -153, 0, -9, -43], "mean_distance_from_In_to_its_6_nearest_Si_Å": [2.794, 2.813, 2.833, 2.854, 2.875], "mean_distance_from_an_empty_site_of_Si_to_its_neighbours_less_any_that_has_left_its_site_Å": [2.231, 2.25, 2.268, 2.287, 2.307]}, "(+1/0)_above_the_valence_band_eV": [0.236, 0.32, 0.391, 0.294, 0.208], "(0/-1)_above_the_valence_band_eV": [0.554, 0.57, 0.593, 0.523, 0.451]}, "uniaxial_stress_along_[1 1 0]_unless_another_is_named": {"strain_%": [-1.0, 0.0, 1.0], "stress_GPa": [-1.76, 0.0, 1.7], "volume_change_per_unit_strain": 0.59, "band_gap_eV": [1.027, 1.136, 1.048], "rise_of_the_valence_top_beyond_its_mean_slope_meV": [74, 0, 40], "what_spin–orbit_coupling_would_add_to_that_rise_meV": [-13, 0, -5], "charge_+1": {"direction": ["[1 1 0]", null, "[1 -1 0]"], "change_in_formation_energy_meV": [-15, 0, 30], "the_same_at_the_conduction_band_meV": [-124, 0, -58], "mean_distance_from_In_to_its_6_nearest_Si_Å": [2.863, 2.874, 2.885], "mean_distance_from_an_empty_site_of_Si_to_its_neighbours_less_any_that_has_left_its_site_Å": [2.299, 2.304, 2.319]}, "charge_0": {"direction": ["[0 1 1]", null, "[1 0 -1]"], "change_in_formation_energy_meV": [-117, 0, -46], "mean_distance_from_In_to_its_6_nearest_Si_Å": [2.841, 2.852, 2.861], "mean_distance_from_an_empty_site_of_Si_to_its_neighbours_less_any_that_has_left_its_site_Å": [2.279, 2.284, 2.297]}, "charge_-1": {"direction": ["[1 -1 0]", null, "[1 1 0]"], "change_in_formation_energy_meV": [-186, 0, -64], "mean_distance_from_In_to_its_6_nearest_Si_Å": [2.823, 2.833, 2.842], "mean_distance_from_an_empty_site_of_Si_to_its_neighbours_less_any_that_has_left_its_site_Å": [2.264, 2.268, 2.282]}, "(+1/0)_above_the_valence_band_eV": [0.289, 0.391, 0.315], "(0/-1)_above_the_valence_band_eV": [0.524, 0.593, 0.575]}}, "run_times": ["HSE06 relaxation and search for lower states of the perfect supercell, in the DFT code (256 atoms): 30 s on one H200.", "HSE06 relaxation and search for lower states, in the DFT code, 3 runs (255 atoms): 40 to 75 s each on one H100.", "HSE06 relaxations and searches for lower states under strain of the perfect supercell, in the DFT code, 3 runs (256 atoms): 59 to 105 s each on one H100.", "HSE06 relaxations and searches for lower states under strain of the perfect supercell, in the DFT code, 4 runs (256 atoms): 56 to 65 s each on one H200.", "HSE06 relaxations and searches for lower states under strain, in the DFT code, 3 runs (255 atoms): 241 to 319 s each on one H100.", "r²SCAN relaxation and search for lower states of the perfect supercell, in the DFT code (256 atoms): 158 s on 16 vCPUs (AMD EPYC).", "r²SCAN relaxation, in the DFT code, 2 runs (255 atoms): 291 to 652 s each on 8 vCPUs (Intel Xeon).", "HSE06 relaxation, in the DFT code, 2 runs (255 atoms): 24 to 33 s each on one H100.", "DD-r²SCAN relaxation and search for lower states of the perfect supercell, in the DFT code (256 atoms): 47 s on one H200.", "DD-r²SCAN relaxation and search for lower states, in the DFT code, 3 runs (255 atoms): 52 to 69 s each on one H100.", "r²SCAN relaxation and search for lower states, in the DFT code, 3 runs (255 atoms): 752 to 2,088 s each on 16 vCPUs (Intel Xeon)."]}